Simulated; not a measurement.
{"material": "Fm-3m NbC(100) on P6/mmm Li₃N(11-20)", "family": "metals on semiconductors and insulators", "design": {"substrate": "Li3N", "film": "NbC", "fit": 1}, "method": "One abrupt interface between two stoichiometric slabs in vacuum, at 0 K, with the film strained to the substrate. Indices are on the axes of each space group's standard setting. Each crystal was relaxed beforehand in r²SCAN+rVV10 in VASP. The learned potential PET-MAD ranked its faces and endings, and with D3 chose the arrangement, and but for magnetic metals and some other magnets set the film's thinning and inner displacements and each slab's far face, which DFT holds as they are. r²SCAN+rVV10 in our DFT code (PAW, 480 eV, dipole correction) relaxed up to 6 Å on each side of the interface, and the same atoms of each slab alone, for up to three pairs of endings. The values are those of the pair with the highest work of separation less the cost of its two cuts, which is the potential's less what the bare slabs gain in DFT. Band edges are those of the unstrained bulk crystals in HSE06, plus any spin–orbit shift from r²SCAN in VASP, lined up by the atoms' potentials in each slab's middle, and followed to the interface along any field there.", "check_against_measurements": {"summary": "The barriers were compared with published measurements on 249 pairs, whatever face was measured and with a pair's two barriers related by its measured gap, and were 0.45 eV off for electrons and 0.53 for holes (root mean square), with the largest misses on wide gaps. Their differences between two substrates under one metal beat predicting none, though for electrons only narrowly without the gaps of over 5 eV, but those between two metals on one substrate didn't: they were 0.44 eV off against 0.38, though 70% of those measured at 0.2 eV or more had the right sign. The works were compared with those of 62 pairs, mostly from liquid drops on ceramics or glass and then raised by 28% (the median by which the solid metals' calculated surface energies exceed their liquids' measured surface tensions), and were 0.76 J/m² too high on average, most of all on nitrides, SiC and diamond, and their differences were worse than predicting none (1.04 against 0.54 J/m²). The dipole is unchecked. Where two metals' barriers were calculated to differ by 0.65 eV or more, the measured difference was typically a third of that, so a ranking of metals is the calculation's, and may not hold in real contacts. The 25 electron barriers that were calculated at 0.6 eV or less, with 1.5 eV or more for holes, were 0.5 eV too low on average. About a fifth of the library was added after this comparison: most of its magnets, ordered alloys and semimetals, every crystal of over 24 atoms, and those with Pr, Nd or a noble gas. Eleven electron barriers with those metals, seven of them Cr's, were then 0.77 eV off, or 0.43 without Cr on BN, which was 2.2 eV too low. Three more were stopped unfinished.", "properties": {"electron barrier": {"bar": "missed, with an error in a change of substrate of 0.63 eV, against a bar of 0.40 and 1.31 for predicting no change", "least_change_taken_as_resolved": "0.65 eV"}, "hole barrier": {"bar": "missed, with an error in a change of substrate of 0.80 eV, against a bar of 0.40 and 1.71 for predicting no change", "least_change_taken_as_resolved": "0.8 eV"}}, "failed": {"a barrier's change between two metals on one substrate": "an error of 0.44 eV, against a bar of 0.40 and 0.38 for predicting no change", "work of separation": "an error in a change of 1.04 J/m², against a bar of 0.45 and 0.54 for predicting no change"}}, "warnings": ["Nothing tests how far the two crystals would react in time, or whether this interface could be grown. Other faces, endings or oxygen contents can give very different values."], "caution": "Some of these results are doubtful; see the notes after them.", "substrate": {"formula": "Li3N", "space_group": "P6/mmm", "lattice_lengths_A": [3.611, 3.611, 3.853], "face": "(11-20)", "cells_in_the_ending": 1, "outer_planes_before_relaxing": "Li₃N, Li₃N at 1.8 Å", "on_the_relaxed_bare_face": "each element's outermost atom lies at a depth of 0.0 Å for Li and 0.3 Å for N", "hse06_gap_eV": 2.01, "r2scan_rvv10_gap_without_spin_orbit_coupling_eV": 1.44, "spin_orbit_coupling_included": false, "bare_ionisation_energy_eV": 4.4, "bare_electron_affinity_eV": 2.4}, "film": {"formula": "NbC", "space_group": "Fm-3m", "lattice_lengths_A": [4.475, 4.475, 4.475], "face": "(100)", "cells_in_the_ending": 1, "outer_planes_before_relaxing": "NbC, NbC at 2.2 Å", "on_the_relaxed_bare_face": "each element's outermost atom lies at a depth of 0.0 Å for C and 0.2 Å for Nb", "note": "The lattice lengths are the unstrained crystal's, and the bare levels the strained film's.", "bare_work_function_eV": 3.75}, "fit": "7 cells of NbC(100) on 3 of Li₃N(11-20), with [01-3] along [1-101], in 72.3 Å² and 240 atoms; the film is strained by +4.0% and −0.8% in the plane and −0.3% along its normal", "values": {"electron_barrier_eV": 0.14, "hole_barrier_eV": 1.87, "work_of_separation_J_per_m2": 1.91, "shortest_distance_across_A": 1.98, "interface_dipole_eV": 1.22}, "standard_errors": {}, "definitions": {"electron_barrier_eV": "The substrate's conduction edge less the Fermi level.", "hole_barrier_eV": "The Fermi level less the substrate's valence edge.", "work_of_separation_J_per_m2": "The energy to part the interface into two relaxed slabs, with the film still strained.", "shortest_distance_across_A": "The shortest distance between an atom of the substrate and one of the film.", "interface_dipole_eV": "How far joining raises the film's levels against the substrate's, from where a common vacuum level puts them."}, "search": ["the learned potential PET-MAD, with D3's dispersion, relaxed 32 placings, and has a work of separation of 2.32 J/m² for this one", "Li₃N ends, before relaxing and in one cell of its face, in Li₃N, Li₃N at 1.8 Å", "NbC ends, before relaxing and in one cell of its face, in NbC, NbC at 2.2 Å"], "other_endings": [], "bonding": "shortest distance across 1.98 Å (Nb–N, the film's atom first); contacts within 1.17 times their covalent radii and 0.7 Å of both atoms' shortest: Nb–N 4.1 per nm² at 1.98–2.25 Å, C–Li 11.1 per nm² at 2.05–2.32 Å, Nb–Li 6.9 per nm² at 2.63–2.77 Å", "structure": {"cell_A": [[3.853, 6.254, 0.0], [-7.706, 6.254, 0.0], [0.0, 0.0, 48.0]], "symbols": "Li Li Li N Li Li Li N Li Li Li N Li Li Li N Li Li Li N Li Li Li N Li Li Li N Li Li Li N Li Li Li N Li Li Li N Li Li Li N Li Li Li N Li Li Li N Li Li Li N Li Li Li N Li Li Li N Li Li Li N Li Li Li N Li Li Li N Li Li Li N Li Li Li N Li Li Li N Li Li Li N Li Li Li N Li Li Li N Li Li Li N Li Li Li N Li Li Li N Li Li Li N Li Li Li N Li Li Li N Li Li Li N Li Li Li N Li Li Li N Li Li Li N Li Li Li N Li Li Li N Li Li Li N Li Li Li N Nb C Nb C Nb C Nb C Nb C Nb C Nb C Nb C Nb C Nb C Nb C Nb C Nb C Nb C Nb C Nb C Nb C Nb C Nb C Nb C Nb C Nb C Nb C Nb C Nb C Nb C Nb C Nb C Nb C Nb C Nb C Nb C Nb C Nb C Nb C Nb C Nb C Nb C Nb C Nb C Nb C Nb C", "substrate_atoms": 156, "positions_from_the_learned_potential_A": [[3.85, 6.25, 6.53], [-1.94, 10.65, 6.58], [-1.93, 8.1, 6.58], [-5.79, 6.25, 6.81], [-3.86, 9.38, 8.31], [-1.94, 7.28, 8.46], [-5.78, 5.22, 8.46], [-1.93, 9.38, 8.28], [3.85, 6.25, 10.22], [-1.94, 10.42, 10.2], [-1.92, 8.34, 10.2], [-5.79, 6.25, 10.24], [-3.85, 9.38, 11.98], [-1.93, 7.3, 11.98], [-5.78, 5.21, 11.98], [-1.93, 9.38, 11.98], [-3.85, 12.51, 13.79], [-1.93, 10.42, 13.79], [-1.93, 8.34, 13.79], [-5.78, 6.25, 13.79], [-3.85, 9.38, 15.59], [-1.93, 7.3, 15.59], [-5.78, 5.21, 15.59], [-1.93, 9.38, 15.59], [-3.85, 12.51, 17.4], [-1.93, 10.42, 17.4], [-1.93, 8.34, 17.4], [-5.78, 6.25, 17.4], [-3.85, 9.38, 19.21], [-1.93, 7.3, 19.21], [-5.78, 5.21, 19.21], [-1.93, 9.38, 19.21], [-3.85, 12.51, 21.01], [-1.93, 10.42, 21.01], [-1.93, 8.34, 21.01], [-5.78, 6.25, 21.01], [-3.85, 9.38, 22.82], [-1.93, 7.3, 22.82], [-5.78, 5.21, 22.82], [-1.93, 9.38, 22.82], [-7.7, 6.25, 24.52], [-2.05, 10.45, 24.62], [-1.78, 8.36, 24.61], [-5.77, 6.26, 24.6], [-3.83, 9.44, 26.32], [-2.15, 7.31, 26.39], [-5.49, 5.28, 26.37], [-1.92, 9.48, 26.5], [-3.97, 6.42, 28.31], [-2.43, 10.72, 28.25], [-1.56, 8.38, 28.21], [-1.92, 6.26, 28.1], [-0.01, 6.25, 6.53], [1.92, 4.4, 6.58], [-5.78, 8.1, 6.58], [1.92, 6.25, 6.81], [-0.01, 3.12, 8.31], [-5.8, 7.28, 8.46], [1.93, 5.22, 8.46], [1.92, 3.12, 8.28], [-0.0, 6.25, 10.22], [1.92, 4.16, 10.2], [-5.78, 8.34, 10.2], [1.92, 6.25, 10.24], [-0.0, 3.13, 11.98], [-5.78, 7.3, 11.98], [1.93, 5.21, 11.98], [-5.78, 9.38, 11.98], [0.0, 6.25, 13.79], [1.93, 4.17, 13.79], [-5.78, 8.34, 13.79], [1.93, 6.25, 13.79], [-0.0, 3.13, 15.59], [-5.78, 7.3, 15.59], [1.93, 5.21, 15.59], [-5.78, 9.38, 15.59], [-0.0, 6.25, 17.4], [1.93, 4.17, 17.4], [-5.78, 8.34, 17.4], [1.93, 6.25, 17.4], [-0.0, 3.13, 19.21], [-5.78, 7.3, 19.21], [1.93, 5.21, 19.21], [-5.78, 9.38, 19.21], [0.0, 6.25, 21.01], [1.93, 4.17, 21.01], [-5.78, 8.34, 21.01], [1.93, 6.25, 21.01], [-0.0, 3.13, 22.82], [-5.78, 7.3, 22.82], [1.93, 5.21, 22.82], [-5.78, 9.38, 22.82], [-0.01, 6.25, 24.53], [1.77, 4.14, 24.54], [-5.62, 8.37, 24.54], [1.92, 6.25, 24.6], [-0.01, 3.07, 26.34], [-5.94, 7.38, 26.26], [2.11, 5.13, 26.26], [-5.77, 9.38, 26.3], [0.01, 0.03, 27.69], [1.58, 4.06, 28.02], [-5.42, 8.45, 28.02], [-5.93, 6.59, 28.05], [-3.86, 6.25, 6.53], [-1.94, 4.4, 6.58], [-1.93, 1.85, 6.58], [-1.94, 6.25, 6.81], [-0.01, 9.38, 8.31], [1.91, 7.28, 8.46], [-1.93, 5.22, 8.46], [-1.93, 3.12, 8.28], [-3.86, 6.25, 10.22], [-1.94, 4.16, 10.2], [-1.92, 2.09, 10.2], [-1.93, 6.25, 10.24], [0.0, 9.38, 11.98], [1.93, 7.3, 11.98], [-1.93, 5.21, 11.98], [-1.93, 3.13, 11.98], [-3.85, 6.25, 13.79], [-1.93, 4.17, 13.79], [-1.93, 2.08, 13.79], [-1.93, 6.25, 13.79], [-0.0, 9.38, 15.59], [1.93, 7.3, 15.59], [-1.93, 5.21, 15.59], [-1.93, 3.13, 15.59], [-3.85, 6.25, 17.4], [-1.93, 4.17, 17.4], [-1.93, 2.08, 17.4], [-1.93, 6.25, 17.4], [0.0, 9.38, 19.21], [1.93, 7.3, 19.21], [-1.93, 5.21, 19.21], [-1.93, 3.13, 19.21], [-3.85, 6.25, 21.01], [-1.93, 4.17, 21.01], [-1.93, 2.08, 21.01], [-1.93, 6.25, 21.01], [-0.0, 9.38, 22.82], [1.93, 7.3, 22.82], [-1.93, 5.21, 22.82], [-1.93, 3.13, 22.82], [-3.84, 6.26, 24.54], [-2.06, 4.14, 24.61], [-1.79, 2.06, 24.62], [-1.92, 6.25, 24.64], [-3.85, 3.13, 26.41], [1.65, 7.23, 26.37], [-1.7, 5.2, 26.39], [-1.92, 3.03, 26.5], [0.13, 6.09, 28.3], [-2.27, 4.13, 28.21], [-1.42, 1.79, 28.25], [2.09, 5.92, 28.05], [-0.81, 1.34, 41.27], [2.49, 5.36, 41.47], [2.49, 5.36, 39.16], [-0.81, 1.34, 39.22], [-0.82, 1.34, 36.97], [2.49, 5.36, 36.97], [2.5, 5.36, 34.71], [-0.81, 1.34, 34.73], [-0.76, 1.28, 32.51], [2.48, 5.36, 32.43], [2.42, 5.52, 30.02], [-0.79, 1.39, 30.23], [-2.47, 4.02, 41.27], [0.84, 8.04, 41.47], [0.84, 8.04, 39.16], [-2.47, 4.02, 39.22], [-2.47, 4.02, 36.97], [0.84, 8.04, 36.97], [0.84, 8.02, 34.72], [-2.47, 4.02, 34.76], [-2.41, 4.13, 32.56], [0.83, 8.05, 32.54], [0.79, 8.08, 30.54], [-2.47, 3.99, 30.26], [0.29, 5.81, 41.27], [-0.26, 3.57, 41.47], [-0.26, 3.57, 39.16], [0.29, 5.8, 39.22], [0.29, 5.8, 36.97], [-0.27, 3.57, 36.97], [-0.25, 3.58, 34.69], [0.29, 5.8, 34.76], [0.31, 5.78, 32.54], [-0.26, 3.56, 32.48], [-0.25, 3.54, 30.44], [0.26, 5.83, 30.33], [-4.12, 6.7, 41.27], [-4.67, 4.46, 41.47], [-4.67, 4.46, 39.16], [-4.12, 6.7, 39.22], [-4.12, 6.7, 36.97], [-4.67, 4.46, 36.97], [-4.67, 4.49, 34.72], [-4.12, 6.7, 34.76], [-4.15, 6.72, 32.54], [-4.67, 4.45, 32.54], [-4.62, 4.43, 30.53], [-4.09, 6.67, 30.33], [-1.36, 8.49, 41.27], [-1.91, 6.25, 41.47], [-1.92, 6.25, 39.16], [-1.36, 8.48, 39.22], [-1.37, 8.48, 36.97], [-1.92, 6.25, 36.97], [-1.91, 6.25, 34.75], [-1.37, 8.49, 34.76], [-1.43, 8.38, 32.57], [-1.92, 6.25, 32.5], [-1.92, 6.26, 30.07], [-1.36, 8.51, 30.27], [-5.77, 9.38, 41.27], [-6.32, 7.14, 41.47], [-6.32, 7.14, 39.16], [-5.77, 9.38, 39.22], [-5.77, 9.38, 36.97], [-6.32, 7.14, 36.97], [-6.33, 7.15, 34.71], [-5.77, 9.38, 34.71], [-5.77, 9.39, 32.47], [-6.31, 7.14, 32.43], [-6.25, 6.99, 30.02], [-5.77, 9.38, 30.04], [-3.02, 11.17, 41.27], [-3.57, 8.93, 41.47], [-3.57, 8.93, 39.16], [-3.02, 11.16, 39.22], [-3.02, 11.16, 36.97], [-3.57, 8.93, 36.97], [-3.59, 8.92, 34.69], [-3.02, 11.17, 34.74], [-3.07, 11.23, 32.51], [-3.58, 8.95, 32.48], [-3.58, 8.98, 30.44], [-3.04, 11.11, 30.23]], "relaxed_positions_A": [[3.85, 6.25, 6.53], [-1.94, 10.65, 6.58], [-1.93, 8.1, 6.58], [-5.79, 6.25, 6.81], [-3.86, 9.38, 8.31], [-1.94, 7.28, 8.46], [-5.78, 5.22, 8.46], [-1.93, 9.38, 8.28], [3.85, 6.25, 10.22], [-1.94, 10.42, 10.2], [-1.92, 8.34, 10.2], [-5.79, 6.25, 10.24], [-3.85, 9.38, 11.98], [-1.93, 7.3, 11.98], [-5.78, 5.21, 11.98], [-1.93, 9.38, 11.98], [-3.85, 12.51, 13.79], [-1.93, 10.42, 13.79], [-1.93, 8.34, 13.79], [-5.78, 6.25, 13.79], [-3.85, 9.38, 15.59], [-1.93, 7.3, 15.59], [-5.78, 5.21, 15.59], [-1.93, 9.38, 15.59], [-3.85, 12.51, 17.4], [-1.93, 10.42, 17.4], [-1.93, 8.34, 17.4], [-5.78, 6.25, 17.4], [-3.85, 9.38, 19.21], [-1.93, 7.3, 19.21], [-5.78, 5.21, 19.21], [-1.93, 9.38, 19.21], [-3.85, 12.51, 21.01], [-1.93, 10.42, 21.01], [-1.93, 8.34, 21.01], [-5.78, 6.25, 21.01], [-3.85, 9.38, 22.82], [-1.93, 7.3, 22.82], [-5.78, 5.21, 22.82], [-1.93, 9.38, 22.82], [-7.7, 6.26, 24.6], [-2.01, 10.45, 24.66], [-1.83, 8.36, 24.64], [-5.76, 6.26, 24.6], [-3.85, 9.41, 26.46], [-2.1, 7.32, 26.45], [-5.56, 5.27, 26.46], [-1.93, 9.43, 26.47], [-3.98, 6.46, 28.41], [-2.47, 10.82, 28.37], [-1.66, 8.39, 28.29], [-1.93, 6.27, 28.18], [-0.01, 6.25, 6.53], [1.92, 4.4, 6.58], [-5.78, 8.1, 6.58], [1.92, 6.25, 6.81], [-0.01, 3.12, 8.31], [-5.8, 7.28, 8.46], [1.93, 5.22, 8.46], [1.92, 3.12, 8.28], [-0.0, 6.25, 10.22], [1.92, 4.16, 10.2], [-5.78, 8.34, 10.2], [1.92, 6.25, 10.24], [0.0, 3.13, 11.98], [-5.78, 7.3, 11.98], [1.93, 5.21, 11.98], [-5.78, 9.38, 11.98], [0.0, 6.25, 13.79], [1.93, 4.17, 13.79], [-5.78, 8.34, 13.79], [1.93, 6.25, 13.79], [0.0, 3.13, 15.59], [-5.78, 7.3, 15.59], [1.93, 5.21, 15.59], [-5.78, 9.38, 15.59], [0.0, 6.25, 17.4], [1.93, 4.17, 17.4], [-5.78, 8.34, 17.4], [1.93, 6.25, 17.4], [0.0, 3.13, 19.21], [-5.78, 7.3, 19.21], [1.93, 5.21, 19.21], [-5.78, 9.38, 19.21], [0.0, 6.25, 21.01], [1.93, 4.17, 21.01], [-5.78, 8.34, 21.01], [1.93, 6.25, 21.01], [0.0, 3.13, 22.82], [-5.78, 7.3, 22.82], [1.93, 5.21, 22.82], [-5.78, 9.38, 22.82], [-0.0, 6.24, 24.59], [1.79, 4.15, 24.59], [-5.65, 8.36, 24.58], [1.92, 6.25, 24.61], [-0.01, 3.07, 26.44], [-5.92, 7.37, 26.34], [2.15, 5.13, 26.34], [-5.78, 9.38, 26.33], [-0.01, 0.16, 28.0], [1.61, 4.07, 28.11], [-5.5, 8.4, 28.15], [-5.9, 6.54, 28.1], [-3.86, 6.25, 6.53], [-1.94, 4.4, 6.58], [-1.93, 1.85, 6.58], [-1.94, 6.25, 6.81], [-0.01, 9.38, 8.31], [1.91, 7.28, 8.46], [-1.93, 5.22, 8.46], [-1.93, 3.12, 8.28], [-3.86, 6.25, 10.22], [-1.94, 4.16, 10.2], [-1.92, 2.09, 10.2], [-1.93, 6.25, 10.24], [0.0, 9.38, 11.98], [1.93, 7.3, 11.98], [-1.93, 5.21, 11.98], [-1.93, 3.13, 11.98], [-3.85, 6.25, 13.79], [-1.93, 4.17, 13.79], [-1.93, 2.08, 13.79], [-1.93, 6.25, 13.79], [0.0, 9.38, 15.59], [1.93, 7.3, 15.59], [-1.93, 5.21, 15.59], [-1.93, 3.13, 15.59], [-3.85, 6.25, 17.4], [-1.93, 4.17, 17.4], [-1.93, 2.08, 17.4], [-1.93, 6.25, 17.4], [0.0, 9.38, 19.21], [1.93, 7.3, 19.21], [-1.93, 5.21, 19.21], [-1.93, 3.13, 19.21], [-3.85, 6.25, 21.01], [-1.93, 4.17, 21.01], [-1.93, 2.08, 21.01], [-1.93, 6.25, 21.01], [0.0, 9.38, 22.82], [1.93, 7.3, 22.82], [-1.93, 5.21, 22.82], [-1.93, 3.13, 22.82], [-3.85, 6.26, 24.6], [-2.04, 4.15, 24.64], [-1.84, 2.06, 24.65], [-1.92, 6.25, 24.65], [-3.86, 3.13, 26.53], [1.68, 7.22, 26.43], [-1.74, 5.19, 26.44], [-1.93, 3.06, 26.5], [0.11, 6.08, 28.42], [-2.23, 4.19, 28.3], [-1.54, 1.82, 28.34], [2.06, 5.94, 28.13], [-0.84, 1.37, 41.37], [2.47, 5.39, 41.58], [2.47, 5.39, 39.26], [-0.84, 1.37, 39.32], [-0.84, 1.37, 37.07], [2.46, 5.39, 37.07], [2.46, 5.39, 34.85], [-0.84, 1.37, 34.86], [-0.79, 1.3, 32.63], [2.45, 5.38, 32.58], [2.37, 5.56, 30.14], [-0.83, 1.4, 30.32], [-2.49, 4.05, 41.37], [0.82, 8.07, 41.58], [0.81, 8.07, 39.26], [-2.49, 4.05, 39.32], [-2.49, 4.05, 37.07], [0.81, 8.07, 37.07], [0.82, 8.05, 34.82], [-2.49, 4.04, 34.87], [-2.43, 4.19, 32.68], [0.8, 8.07, 32.64], [0.75, 8.12, 30.63], [-2.49, 4.02, 30.36], [0.26, 5.84, 41.37], [-0.28, 3.6, 41.58], [-0.29, 3.6, 39.26], [0.26, 5.83, 39.32], [0.26, 5.83, 37.07], [-0.29, 3.6, 37.07], [-0.28, 3.6, 34.82], [0.27, 5.83, 34.87], [0.31, 5.8, 32.63], [-0.29, 3.58, 32.59], [-0.28, 3.54, 30.53], [0.24, 5.87, 30.45], [-4.14, 6.73, 41.37], [-4.69, 4.49, 41.58], [-4.69, 4.49, 39.26], [-4.14, 6.73, 39.32], [-4.14, 6.73, 37.07], [-4.69, 4.49, 37.07], [-4.69, 4.52, 34.81], [-4.14, 6.73, 34.87], [-4.18, 6.76, 32.63], [-4.68, 4.49, 32.64], [-4.63, 4.45, 30.62], [-4.11, 6.69, 30.45], [-1.39, 8.52, 41.37], [-1.94, 6.28, 41.58], [-1.94, 6.28, 39.26], [-1.39, 8.51, 39.32], [-1.39, 8.51, 37.07], [-1.94, 6.28, 37.07], [-1.93, 6.28, 34.88], [-1.39, 8.52, 34.87], [-1.45, 8.37, 32.69], [-1.94, 6.28, 32.61], [-1.95, 6.29, 30.16], [-1.39, 8.55, 30.36], [-5.79, 9.41, 41.37], [-6.34, 7.17, 41.58], [-6.34, 7.17, 39.26], [-5.79, 9.41, 39.32], [-5.79, 9.41, 37.07], [-6.34, 7.17, 37.07], [-6.35, 7.17, 34.82], [-5.79, 9.41, 34.85], [-5.79, 9.42, 32.61], [-6.33, 7.17, 32.56], [-6.29, 6.98, 30.28], [-5.79, 9.42, 30.21], [-3.04, 11.2, 41.37], [-3.59, 8.96, 41.58], [-3.59, 8.96, 39.26], [-3.04, 11.19, 39.32], [-3.04, 11.19, 37.07], [-3.59, 8.96, 37.07], [-3.6, 8.94, 34.82], [-3.04, 11.19, 34.86], [-3.1, 11.24, 32.64], [-3.59, 8.98, 32.59], [-3.6, 9.03, 30.53], [-3.07, 11.16, 30.36]], "largest_force_eV_per_A": 0.047}, "notes_on_the_results": {"known_limit": "Against measurements of liquid metals on crystals with a gap, this method's works of separation did worse than predicting no change. They are those of ideal, clean faces, and can be many times the measured ones, above all on diamond, SiC and nitrides. "}, "run_times": ["structure search with the learned potential PET-MAD and D3 (240 atoms): 515 s on 16 vCPUs (Intel Xeon).", "r²SCAN+rVV10 potentials and edges of a bulk crystal in our DFT code (4 atoms): 4 s on 16 vCPUs (AMD EPYC).", "HSE06 band edges of a bulk crystal in our DFT code (4 atoms): 6 s on 16 vCPUs (AMD EPYC).", "r²SCAN+rVV10 relaxation of a slab in our DFT code, 3 runs (84 to 240 atoms): 121 to 698 s each on 16 vCPUs (AMD EPYC, Intel Xeon).", "r²SCAN+rVV10 single point of a slab in our DFT code (240 atoms): 552 s on 60 vCPUs (Intel Xeon).", "r²SCAN+rVV10 single point of a slab in our DFT code, 2 runs (84 to 156 atoms): 83 to 350 s each on 16 vCPUs (Intel Xeon)."]}